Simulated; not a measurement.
{"series": "Wet etching by HF with H₃O⁺, with 3 further water molecules: M(OH)₂(H₂O)–NHM(OH)₂(H₂O)", "what_changes": "the element M", "about": "These values are gathered from the members' own records, and the series may have further members that aren't given here. A pair of members is compared in the methods that have both. The methods disagree on it if two put it in opposite orders, each by more than any stated margin, and it's otherwise too close to tell if one is within that margin. Signs are counted likewise. A percentage is null where the mean size is within the margin. Agreement between methods doesn't show that they're right.", "quantities": [{"quantity": "the free-energy barrier at 25 °C, in kJ/mol, as the largest rise from the separate reactants, their complex or an intermediate", "methods_and_checks": ["Each cluster is a free molecule, whose name gives the bond that breaks after a dash, or as atoms 1 and 2 of its SMILES, and one step's rate isn't a film's etch rate. The functionals' values are def2-TZVPD single points by PySCF 2.15.1, in SMD water unless another continuum is named, on B3LYP-D4's structures, which a learned potential proposed, and with B3LYP-D4's vibrations. Any CCSD(T) is Psi4 1.11's DLPNO, with MP2's correction to the basis limit and ωB97M-V's solvation. The separate reactants are the cluster alone, and the etchant with its waters, each at 1 mol/L but for water, which is pure. Every method's barrier is along the path whose top is the lowest found by ωB97M-V, though it may start from a minimum beside that path, and every method's highest free energy is on that same path, which needn't be the lowest by the other methods. These calculations missed their check against measurements. ωB97M-V's barriers are 13 kJ/mol (17%) off on average for molecules in water, and order 49 of 53 clearly different pairs rightly, but its differences are about as far off as the measured ones are large. Against films' etch rates it's 27 kJ/mol (30%) off for Si, Ge and their compounds, and 44 (54%) too low for metals' oxides. It orders only 24 of 35 clear pairs of films rightly, and wrongly makes nitride faster than silica in dilute HF, and Ge slower than Si in H₂O₂.", "A metal starts with at most four neighbours here, fewer than it has in many solids, and so may react far more easily than its film. Its levels include its uptake of water, which is taken to be fast, so they aren't like for like with a nonmetal's. It can take up only the case's own few waters, which it shares with any second metal, so it may still have too few.", "The etchant's parts start together, and the cost of bringing them together from a dilute bath is left out."], "members": [{"member": "Al(OH)₂(H₂O)–NHAl(OH)₂(H₂O)", "note": "Binding first. Its zero leaves out the coming together of HF and H₃O⁺ from a dilute bath, whose free energy is +21 kJ/mol by ωB97M-V at 1 mol/L, from three waters round each. The cluster's form has NH₂(Al)(Al) and OH(Al) in place of the named form's NH(Al)(Al) and OH₂(Al), since none was found that is clearly lower by ωB97M-V.", "ωB97M-V": 77.0, "PBE0-D3(BJ)": 73.6, "r²SCAN-D4": 72.0, "LC-ωPBE-D3(BJ)": 80.8, "CCSD(T)": 76.5, "ωB97M-V in C-PCM": 78.3}, {"member": "Ga(OH)₂(H₂O)–NHGa(OH)₂(H₂O)", "note": "Binding first. Its zero leaves out the coming together of HF and H₃O⁺ from a dilute bath, whose free energy is +21 kJ/mol by ωB97M-V at 1 mol/L, from three waters round each. The cluster's form has NH₂(Ga)(Ga) and OH(Ga) in place of the named form's NH(Ga)(Ga) and OH₂(Ga), since none was found that is clearly lower by ωB97M-V. Its record lists a doubt.", "ωB97M-V": 68.2, "PBE0-D3(BJ)": 65.0, "r²SCAN-D4": 69.5, "LC-ωPBE-D3(BJ)": 68.0, "ωB97M-V in C-PCM": 63.9}, {"member": "In(OH)₂(H₂O)–NHIn(OH)₂(H₂O)", "note": "Binding first. Its zero leaves out the coming together of HF and H₃O⁺ from a dilute bath, whose free energy is +21 kJ/mol by ωB97M-V at 1 mol/L, from three waters round each. The cluster's form has NH₂(In)(In) and OH(In) in place of the named form's NH(In)(In) and OH₂(In), since none was found that is clearly lower by ωB97M-V.", "ωB97M-V": 78.9, "PBE0-D3(BJ)": 65.7, "r²SCAN-D4": 73.2, "LC-ωPBE-D3(BJ)": 75.6, "ωB97M-V in C-PCM": 94.5}, {"member": "Sc(OH)₂(H₂O)–NHSc(OH)₂(H₂O)", "note": "Binding first. Its zero leaves out the coming together of HF and H₃O⁺ from a dilute bath, whose free energy is +21 kJ/mol by ωB97M-V at 1 mol/L, from three waters round each. The cluster's form has NH₂(Sc)(Sc) and OH(Sc) in place of the named form's NH(Sc)(Sc) and OH₂(Sc), since none was found that is clearly lower by ωB97M-V.", "ωB97M-V": 53.9, "PBE0-D3(BJ)": 42.6, "r²SCAN-D4": 38.5, "LC-ωPBE-D3(BJ)": 48.6, "ωB97M-V in C-PCM": 57.8}], "agreement": {"margin": 4.0, "all methods": {"on_each_member's_sign": {"agree": 4, "disagree": 0}, "on_each_pair's_order": {"agree": 3, "disagree": 1, "too_close_to_tell": 2}}, "PBE0-D3(BJ) against ωB97M-V": {"on_each_member's_sign": {"agree": 4, "disagree": 0}, "on_each_pair's_order": {"agree": 4, "disagree": 0, "too_close_to_tell": 2}, "mean_difference": -7.78, "mean_absolute_difference_as_percent_of_the_mean_size": 11.2, "mean_absolute_difference_in_changes_between_members_as_percent_of_their_mean_size": 45.2}, "r²SCAN-D4 against ωB97M-V": {"on_each_member's_sign": {"agree": 4, "disagree": 0}, "on_each_pair's_order": {"agree": 3, "disagree": 0, "too_close_to_tell": 3}, "mean_difference": -6.2, "mean_absolute_difference_as_percent_of_the_mean_size": 9.9, "mean_absolute_difference_in_changes_between_members_as_percent_of_their_mean_size": 60.6}, "LC-ωPBE-D3(BJ) against ωB97M-V": {"on_each_member's_sign": {"agree": 4, "disagree": 0}, "on_each_pair's_order": {"agree": 5, "disagree": 0, "too_close_to_tell": 1}, "mean_difference": -1.25, "mean_absolute_difference_as_percent_of_the_mean_size": 4.5, "mean_absolute_difference_in_changes_between_members_as_percent_of_their_mean_size": 36.3}, "ωB97M-V in C-PCM against ωB97M-V": {"on_each_member's_sign": {"agree": 4, "disagree": 0}, "on_each_pair's_order": {"agree": 5, "disagree": 0, "too_close_to_tell": 1}, "mean_difference": 4.12, "mean_absolute_difference_as_percent_of_the_mean_size": 9.0, "mean_absolute_difference_in_changes_between_members_as_percent_of_their_mean_size": 74.3}}}, {"quantity": "the path's highest free energy above the separate reactants at 25 °C, in kJ/mol", "methods_and_checks": ["Each cluster is a free molecule, whose name gives the bond that breaks after a dash, or as atoms 1 and 2 of its SMILES, and one step's rate isn't a film's etch rate. The functionals' values are def2-TZVPD single points by PySCF 2.15.1, in SMD water unless another continuum is named, on B3LYP-D4's structures, which a learned potential proposed, and with B3LYP-D4's vibrations. Any CCSD(T) is Psi4 1.11's DLPNO, with MP2's correction to the basis limit and ωB97M-V's solvation. The separate reactants are the cluster alone, and the etchant with its waters, each at 1 mol/L but for water, which is pure. Every method's barrier is along the path whose top is the lowest found by ωB97M-V, though it may start from a minimum beside that path, and every method's highest free energy is on that same path, which needn't be the lowest by the other methods. These calculations missed their check against measurements. ωB97M-V's barriers are 13 kJ/mol (17%) off on average for molecules in water, and order 49 of 53 clearly different pairs rightly, but its differences are about as far off as the measured ones are large. Against films' etch rates it's 27 kJ/mol (30%) off for Si, Ge and their compounds, and 44 (54%) too low for metals' oxides. It orders only 24 of 35 clear pairs of films rightly, and wrongly makes nitride faster than silica in dilute HF, and Ge slower than Si in H₂O₂.", "A metal starts with at most four neighbours here, fewer than it has in many solids, and so may react far more easily than its film. Its levels include its uptake of water, which is taken to be fast, so they aren't like for like with a nonmetal's. It can take up only the case's own few waters, which it shares with any second metal, so it may still have too few.", "The etchant's parts start together, and the cost of bringing them together from a dilute bath is left out."], "members": [{"member": "Al(OH)₂(H₂O)–NHAl(OH)₂(H₂O)", "ωB97M-V": -30.3, "PBE0-D3(BJ)": -20.0, "r²SCAN-D4": -30.5, "LC-ωPBE-D3(BJ)": -18.0, "CCSD(T)": -30.0, "ωB97M-V in C-PCM": -41.7}, {"member": "Ga(OH)₂(H₂O)–NHGa(OH)₂(H₂O)", "ωB97M-V": -6.9, "PBE0-D3(BJ)": 6.3, "r²SCAN-D4": -1.5, "LC-ωPBE-D3(BJ)": 7.2, "ωB97M-V in C-PCM": -17.8}, {"member": "In(OH)₂(H₂O)–NHIn(OH)₂(H₂O)", "ωB97M-V": -59.2, "PBE0-D3(BJ)": -43.8, "r²SCAN-D4": -62.9, "LC-ωPBE-D3(BJ)": -48.0, "ωB97M-V in C-PCM": -74.2}, {"member": "Sc(OH)₂(H₂O)–NHSc(OH)₂(H₂O)", "ωB97M-V": -144.2, "PBE0-D3(BJ)": -118.2, "r²SCAN-D4": -131.5, "LC-ωPBE-D3(BJ)": -132.3, "ωB97M-V in C-PCM": -169.4}], "agreement": {"margin": 4.0, "all methods": {"on_each_member's_sign": {"agree": 3, "disagree": 1}, "on_each_pair's_order": {"agree": 6, "disagree": 0}}, "PBE0-D3(BJ) against ωB97M-V": {"on_each_member's_sign": {"agree": 3, "disagree": 1}, "on_each_pair's_order": {"agree": 6, "disagree": 0}, "mean_difference": 16.2, "mean_absolute_difference_as_percent_of_the_mean_size": 27.0, "mean_absolute_difference_in_changes_between_members_as_percent_of_their_mean_size": 11.2}, "r²SCAN-D4 against ωB97M-V": {"on_each_member's_sign": {"agree": 3, "disagree": 0, "too_close_to_tell": 1}, "on_each_pair's_order": {"agree": 6, "disagree": 0}, "mean_difference": 3.55, "mean_absolute_difference_as_percent_of_the_mean_size": 9.1, "mean_absolute_difference_in_changes_between_members_as_percent_of_their_mean_size": 12.4}, "LC-ωPBE-D3(BJ) against ωB97M-V": {"on_each_member's_sign": {"agree": 3, "disagree": 1}, "on_each_pair's_order": {"agree": 6, "disagree": 0}, "mean_difference": 12.4, "mean_absolute_difference_as_percent_of_the_mean_size": 20.6, "mean_absolute_difference_in_changes_between_members_as_percent_of_their_mean_size": 2.1}, "ωB97M-V in C-PCM against ωB97M-V": {"on_each_member's_sign": {"agree": 4, "disagree": 0}, "on_each_pair's_order": {"agree": 6, "disagree": 0}, "mean_difference": -15.6, "mean_absolute_difference_as_percent_of_the_mean_size": 26.0, "mean_absolute_difference_in_changes_between_members_as_percent_of_their_mean_size": 10.5}}}]}